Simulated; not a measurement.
{"formula": "Ba(OH)Br·4H2O", "space_group": "P-1", "property": "effective masses", "method": {"name": "r²SCAN+rVV10 without spin–orbit coupling or phonons, as the bare bands' conductivity masses, averaged over each edge's carriers at 300 K", "program": "The DFT code and BoltzTraP2 26.3.1", "known_error": "We have no test on bands as narrow as its holes', whose masses depend strongly on the functional, and whose real carriers often hop as small polarons, while in our tests the electrons' masses of 12 semiconductors were 8% off HSE06's."}, "notes": ["A carrier's mass is the harmonic mean over directions.", "The distance to the next band is the least at one k-point, among the states within 0.1 eV of the edge.", "Values are capped at 50 mₑ. A heavier mass is only rough, and the interpolation's noise can make it far too light.", "The remaining notes are on the crystal's structure and ground state.", "The gap in r²SCAN+rVV10 is typically 20 to 30% too narrow, by our tests."], "values": {"electron_mass_mₑ": 0.49, "electron_masses_by_direction_mₑ": {"at 20° from a": 0.44, "at 7° from [101]": 0.46, "at 2° from the normal to the ac plane": 0.6}, "electron_mass_within_layers_mₑ": 0.45, "electron_density_of_states_mass_mₑ": 0.49, "effective_density_of_conduction_states_at_300_K_per_cm3": 8.5e+18, "conduction_bottom_at": "Γ", "distance_to_the_next_conduction_band_eV": 1.79, "hole_mass_mₑ": 7.3, "hole_masses_by_direction_mₑ": {"at 6° from the normal to the ab plane": 2.8, "at 7° from a": 22, "at 4° from the normal to the ac plane": "over 50"}, "hole_mass_within_layers_mₑ": 5.0, "hole_density_of_states_mass_mₑ": 11, "effective_density_of_valence_states_at_300_K_per_cm3": 8.7e+20, "valence_top_at": "Γ", "distance_to_the_next_valence_band_eV": 0.09}, "structure": {"cell": {"a": 6.222, "b": 7.545, "c": 7.94, "alpha": 90.52, "beta": 107.48, "gamma": 90.35}, "sites": [["Ba", "2i", 0.1739, 0.0513, 0.2804], ["O", "2i", 0.1602, 0.8352, 0.5689], ["O", "2i", 0.1892, 0.8258, 0.9988], ["O", "2i", 0.2073, 0.1832, 0.8325], ["O", "2i", 0.4476, 0.1738, 0.6057], ["O", "2i", 0.4908, 0.2018, 0.1487], ["H", "2i", 0.1345, 0.7153, 0.5206], ["H", "2i", 0.1333, 0.2982, 0.8159], ["H", "2i", 0.1679, 0.7083, 0.0406], ["H", "2i", 0.298, 0.8254, 0.6751], ["H", "2i", 0.3176, 0.8126, 0.9456], ["H", "2i", 0.319, 0.1868, 0.9558], ["H", "2i", 0.3615, 0.1789, 0.6927], ["H", "2i", 0.4662, 0.3255, 0.1701], ["H", "2i", 0.519, 0.29, 0.6125], ["Br", "2i", 0.1662, 0.5013, 0.2859]], "relaxed_in": "r²SCAN+rVV10", "starting_structure": "a guess, made by putting other elements into a known structure and scaling its cell"}, "ground_state": {"method": "r²SCAN+rVV10", "program": "dft", "energy_above_hull_meV_per_atom": 4, "magnetic_order": "none"}, "notes_on_the_results": {"notes": ["Holes, whose edge lies at Γ: 2.84 mₑ at 6° from the normal to the ab plane, 22.5 at 7° from a and 77 at 4° from the normal to the ac plane, with a harmonic mean of 7.33. Within the layers the mass runs from 2.84 mₑ at 6° from the normal to the ab plane to 22.6 at 6° from a, with a harmonic mean of 5.05. Their density-of-states mass, with all bands and valleys, is 10.6 mₑ. At the edge's own wavevector, the next band lies 0.23 eV lower. Among the states within 0.1 eV of the edge, that vertical distance falls to about 0.09 eV."]}, "run_times": {"this_property": ["r²SCAN+rVV10 single point with band energies, 5 runs (32 atoms, 24 k-points): from 12 s (bands at 74 k-points) to 31 s (bands at 320 k-points) on 16 vCPUs (Intel Xeon), summing to 1.8 min.", "BoltzTraP2, band interpolation and Boltzmann transport (32 atoms, 7 bands, 603 irreducible k-points): 6 s on 4 vCPUs (AMD EPYC).", "Together these used 29 vCPU-minutes."]}}